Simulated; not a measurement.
{"series": "Adsorption of compounds of W on bare monoclinic HfO₂(-111)", "what_changes": "the ligands", "about": "These values are gathered from the members' own records, and the series may have further members that aren't given here. A pair of members is compared in the methods that have both. The methods disagree on it if two put it in opposite orders, each by more than any stated margin, and it's otherwise too close to tell if one is within that margin. Signs are counted likewise. A percentage is null where the mean size is within the margin. Agreement between methods doesn't show that they're right.", "quantities": [{"quantity": "adsorption energy, in eV", "methods_and_checks": ["Plane-wave PAW DFT, with one adsorbate in a periodic slab's cell. A learned potential proposed the poses, r²SCAN+rVV10 relaxed the best, and the other functionals took its lowest structure, which they relaxed again on metals and left as it was elsewhere, so another form may be lower in them. Each value is for the lowest structure found in which the adsorbate stays whole, counted from the clean slab and the free adsorbate, and is negative for binding. A member that reacted in every start, or in effect in its lowest structure, is missing. Reactions weren't searched for and no barrier was calculated, so a member with no remark on a lower product may be only metastable too. Members can also differ in their cell, as each one's coverage shows, and unlike surfaces in their slab's thickness and in how fully they're ended."], "members": [{"member": "WCl5", "note": "0.8 per nm²; W bonded to the surface's O at 1.82 Å; its class is unchecked against measurements", "r²SCAN+rVV10": -3.73, "rev-vdW-DF2": -3.16, "RPBE-D3": -2.97, "HSE06-D3": -3.99, "ωB97M-V": -3.99}, {"member": "WF6", "note": "0.8 per nm²; W bonded to the surface's O at 1.83 Å; the search also met a lower product of a reaction, at -3.06 eV in r²SCAN+rVV10; its class is unchecked against measurements", "r²SCAN+rVV10": -2.7, "rev-vdW-DF2": -2.11, "RPBE-D3": -1.71, "HSE06-D3": -2.67, "ωB97M-V": -2.78}, {"member": "WCl6", "note": "0.8 per nm²; W bonded to the surface's O at 1.85 Å, with 1 Hf–O bond of the slab opened; the search also met a lower product of a reaction, at -3.50 eV in r²SCAN+rVV10; its class is unchecked against measurements", "r²SCAN+rVV10": -1.71, "rev-vdW-DF2": -1.24, "RPBE-D3": -0.94, "HSE06-D3": -2.12, "ωB97M-V": -2.04}, {"member": "W(CO)6", "note": "0.8 per nm²; O bonded to the surface's Hf at 2.17 Å; its class is unchecked against measurements", "r²SCAN+rVV10": -1.52, "rev-vdW-DF2": -1.02, "RPBE-D3": -0.53, "HSE06-D3": -1.61, "ωB97M-V": -1.4}, {"member": "W(NtBu)2(NMe2)2", "note": "0.6 per nm²; W bonded to the surface's O at 2.10 Å; its class is unchecked against measurements", "r²SCAN+rVV10": -3.07, "rev-vdW-DF2": -2.38, "RPBE-D3": -2.31, "HSE06-D3": -3.15, "ωB97M-V": -3.26}], "agreement": {"margin": 0.05, "all methods": {"on_each_member's_sign": {"agree": 5, "disagree": 0}, "on_each_pair's_order": {"agree": 10, "disagree": 0}}, "rev-vdW-DF2 against r²SCAN+rVV10": {"on_each_member's_sign": {"agree": 5, "disagree": 0}, "on_each_pair's_order": {"agree": 10, "disagree": 0}, "mean_difference": 0.564, "mean_absolute_difference_as_percent_of_the_mean_size": 22.2, "mean_absolute_difference_in_changes_between_members_as_percent_of_their_mean_size": 9.2}, "RPBE-D3 against r²SCAN+rVV10": {"on_each_member's_sign": {"agree": 5, "disagree": 0}, "on_each_pair's_order": {"agree": 10, "disagree": 0}, "mean_difference": 0.854, "mean_absolute_difference_as_percent_of_the_mean_size": 33.5, "mean_absolute_difference_in_changes_between_members_as_percent_of_their_mean_size": 11.9}, "HSE06-D3 against r²SCAN+rVV10": {"on_each_member's_sign": {"agree": 5, "disagree": 0}, "on_each_pair's_order": {"agree": 10, "disagree": 0}, "mean_difference": -0.162, "mean_absolute_difference_as_percent_of_the_mean_size": 6.8, "mean_absolute_difference_in_changes_between_members_as_percent_of_their_mean_size": 18.3}, "ωB97M-V against r²SCAN+rVV10": {"on_each_member's_sign": {"agree": 5, "disagree": 0}, "on_each_pair's_order": {"agree": 10, "disagree": 0}, "mean_difference": -0.148, "mean_absolute_difference_as_percent_of_the_mean_size": 7.7, "mean_absolute_difference_in_changes_between_members_as_percent_of_their_mean_size": 18.7}}}]}